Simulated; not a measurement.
{"series": "Clusters of 2 atoms on W(110), with half a layer of O in threefold hollows (2×1)", "what_changes": "the metal", "about": "These values are gathered from the members' own records, and the series may have further members that aren't given here. A pair of members is compared in the methods that have both. The methods disagree on it if two put it in opposite orders, each by more than any stated margin, and it's otherwise too close to tell if one is within that margin. Signs are counted likewise. A percentage is null where the mean size is within the margin. Agreement between methods doesn't show that they're right.", "quantities": [{"quantity": "binding per atom, against lone adatoms, in eV", "methods_and_checks": ["Slab DFT in our DFT code, on the lowest flat and heaped clusters that a search with learned potentials and DFT found. Each semilocal method relaxed those, and any hybrid's or VASP's values are single points. A positive binding is a gain. One that breaks or much stretches a bond of the slab counts as reacted, and is used only where no other was found, or where most clusters react. A cluster is heaped if an atom sits on top of others, or stands over 1.2 Å above one and clearly further from the slab, so an upright one counts. Any other is called flat, and can be tilted, puckered or even three-dimensional. Either may be a saddle. This method missed our own marks against measurements. In r²SCAN+rVV10, dimers' binding on metals had a median error of 47% (0.09 eV; always guessing the measured median gives 34%), too strong in 6 of 14, with the right sign in 10 of 11 changes over 0.1 eV. Lone atoms' binding, nearly all on metals, had a median error of 26% (0.53 eV; always guessing the measured median gives 15%), too strong in 21 of 26, with the right sign in 48 of 62 changes over 0.1 eV. Whether the flat cluster of six is the lower gave the observed wetting in 50 of 59 pairs, and wrongly said 'wets' in 9 and 'does not wet' in 0, while guessing that metals alone are wetted gets 50. No nitride, silica or passivated face was among these. The search can miss a form's lowest cluster, and the slab, its mesh or a sheet's cell can be too small. A search of twice the effort from another seed, on 25 random pairs whose surface mostly stays intact, ended over 0.1 eV lower for 8 of 129 structures and as much higher for 1 (by at most 1.2 eV, or 11% of that one's binding against free atoms). It found 6 forms that the first hadn't, and missed 3. With a denser mesh (and a metal one layer thicker) or a wider sheet, the binding per atom of 12 clusters of four against free atoms moved by at most 0.09 eV (2%). Heaped less flat moved by at most 0.11 eV (10% of its mean size), but for one case whose new search missed the lowest heap, by 2.0 eV."], "members": [{"member": "Ag", "r²SCAN+rVV10": 0.11, "RPBE": 0.07, "PBEsol": 0.12}, {"member": "Al", "note": "The surface reacts, and a lower structure may well have been missed.", "r²SCAN+rVV10": 0.62, "RPBE": 0.66, "PBEsol": 0.54}, {"member": "Au", "r²SCAN+rVV10": 0.08, "RPBE": 0.03, "PBEsol": 0.1}, {"member": "Bi", "r²SCAN+rVV10": -0.04, "RPBE": -0.03, "PBEsol": -0.03}, {"member": "Cu", "r²SCAN+rVV10": 0.18, "RPBE": 0.13, "PBEsol": 0.17}, {"member": "Fe", "note": "The surface reacts, and a lower structure may well have been missed.", "r²SCAN+rVV10": 0.21, "RPBE": 0.17}, {"member": "In", "r²SCAN+rVV10": 0.07, "RPBE": 0.01, "PBEsol": 0.07}, {"member": "Ir", "note": "The surface reacts, and a lower structure may well have been missed.", "r²SCAN+rVV10": 0.08, "RPBE": 0.02, "PBEsol": 0.07}, {"member": "Mg", "note": "The surface reacts, and a lower structure may well have been missed.", "r²SCAN+rVV10": 0.11, "RPBE": 0.16, "PBEsol": 0.13}, {"member": "Mn", "note": "The surface reacts, and a lower structure may well have been missed.", "r²SCAN+rVV10": 0.18, "RPBE": 0.09, "PBEsol": 0.12}, {"member": "Mo", "note": "The surface reacts, and a lower structure may well have been missed.", "r²SCAN+rVV10": 1.11, "RPBE": 1.1, "PBEsol": 1.1}, {"member": "Nb", "note": "In RPBE a structure is from another search. The surface reacts, and a lower structure may well have been missed.", "r²SCAN+rVV10": 0.89, "RPBE": 0.97, "PBEsol": 0.87}, {"member": "Ni", "r²SCAN+rVV10": 0.13, "RPBE": 0.08}, {"member": "Pd", "note": "Its own record lists doubts.", "r²SCAN+rVV10": 0.07, "RPBE": 0.04, "PBEsol": 0.08}, {"member": "Pt", "note": "Its own record lists doubts.", "r²SCAN+rVV10": 0.06, "RPBE": 0.03, "PBEsol": 0.08}, {"member": "Re", "note": "The surface reacts, and a lower structure may well have been missed.", "r²SCAN+rVV10": 0.89, "RPBE": 0.64, "PBEsol": 0.82}, {"member": "Rh", "note": "The surface reacts, and a lower structure may well have been missed.", "r²SCAN+rVV10": 0.15, "RPBE": 0.1, "PBEsol": 0.13}, {"member": "Ru", "note": "The surface reacts, and a lower structure may well have been missed.", "r²SCAN+rVV10": 0.06, "RPBE": 0.0, "PBEsol": 0.08}, {"member": "Sb", "r²SCAN+rVV10": -0.06, "RPBE": -0.04, "PBEsol": -0.04}, {"member": "Sn", "note": "Its own record lists doubts.", "r²SCAN+rVV10": 0.01, "RPBE": 0.0, "PBEsol": 0.03}, {"member": "Ta", "note": "The surface reacts, and a lower structure may well have been missed.", "r²SCAN+rVV10": 1.0, "RPBE": 1.01, "PBEsol": 0.97}, {"member": "Ti", "note": "The surface reacts, and a lower structure may well have been missed.", "r²SCAN+rVV10": 0.78, "RPBE": 0.85, "PBEsol": 0.77}, {"member": "W", "note": "The surface reacts, and a lower structure may well have been missed.", "r²SCAN+rVV10": 1.05, "RPBE": 0.8, "PBEsol": 1.0}, {"member": "Zn", "r²SCAN+rVV10": 0.19, "RPBE": 0.11, "PBEsol": 0.16}], "agreement": {"margin": 0.04, "RPBE against r²SCAN+rVV10": {"on_each_member's_sign": {"agree": 15, "disagree": 0, "too_close_to_tell": 9}, "on_each_pair's_order": {"agree": 209, "disagree": 6, "too_close_to_tell": 61}, "mean_difference": -0.0387, "mean_absolute_difference_as_percent_of_the_mean_size": 18.3, "mean_absolute_difference_in_changes_between_members_as_percent_of_their_mean_size": 20.1}, "PBEsol against r²SCAN+rVV10": {"on_each_member's_sign": {"agree": 19, "disagree": 0, "too_close_to_tell": 3}, "on_each_pair's_order": {"agree": 182, "disagree": 0, "too_close_to_tell": 49}, "mean_difference": -0.0114, "mean_absolute_difference_as_percent_of_the_mean_size": 7.1, "mean_absolute_difference_in_changes_between_members_as_percent_of_their_mean_size": 8.1}}}, {"quantity": "energy per atom over the bulk metal, in eV", "methods_and_checks": ["Slab DFT in our DFT code, on the lowest flat and heaped clusters that a search with learned potentials and DFT found. Each semilocal method relaxed those, and any hybrid's or VASP's values are single points. A positive binding is a gain. One that breaks or much stretches a bond of the slab counts as reacted, and is used only where no other was found, or where most clusters react. A cluster is heaped if an atom sits on top of others, or stands over 1.2 Å above one and clearly further from the slab, so an upright one counts. Any other is called flat, and can be tilted, puckered or even three-dimensional. Either may be a saddle. This method missed our own marks against measurements. In r²SCAN+rVV10, dimers' binding on metals had a median error of 47% (0.09 eV; always guessing the measured median gives 34%), too strong in 6 of 14, with the right sign in 10 of 11 changes over 0.1 eV. Lone atoms' binding, nearly all on metals, had a median error of 26% (0.53 eV; always guessing the measured median gives 15%), too strong in 21 of 26, with the right sign in 48 of 62 changes over 0.1 eV. Whether the flat cluster of six is the lower gave the observed wetting in 50 of 59 pairs, and wrongly said 'wets' in 9 and 'does not wet' in 0, while guessing that metals alone are wetted gets 50. No nitride, silica or passivated face was among these. The search can miss a form's lowest cluster, and the slab, its mesh or a sheet's cell can be too small. A search of twice the effort from another seed, on 25 random pairs whose surface mostly stays intact, ended over 0.1 eV lower for 8 of 129 structures and as much higher for 1 (by at most 1.2 eV, or 11% of that one's binding against free atoms). It found 6 forms that the first hadn't, and missed 3. With a denser mesh (and a metal one layer thicker) or a wider sheet, the binding per atom of 12 clusters of four against free atoms moved by at most 0.09 eV (2%). Heaped less flat moved by at most 0.11 eV (10% of its mean size), but for one case whose new search missed the lowest heap, by 2.0 eV."], "members": [{"member": "Ag", "r²SCAN+rVV10": 0.55, "RPBE": 0.33, "PBEsol": 0.51}, {"member": "Al", "note": "The surface reacts, and a lower structure may well have been missed.", "r²SCAN+rVV10": -0.23, "RPBE": -0.18, "PBEsol": -0.13}, {"member": "Au", "r²SCAN+rVV10": 0.25, "RPBE": 0.06, "PBEsol": 0.24}, {"member": "Cu", "r²SCAN+rVV10": 0.77, "RPBE": 0.59, "PBEsol": 0.72}, {"member": "Fe", "note": "The surface reacts, and a lower structure may well have been missed.", "r²SCAN+rVV10": 1.15, "RPBE": 1.14}, {"member": "Ir", "note": "The surface reacts, and a lower structure may well have been missed.", "r²SCAN+rVV10": 0.69, "RPBE": 0.47, "PBEsol": 0.76}, {"member": "Mg", "note": "The surface reacts, and a lower structure may well have been missed.", "r²SCAN+rVV10": -0.35, "RPBE": -0.12, "PBEsol": -0.25}, {"member": "Mo", "note": "The surface reacts, and a lower structure may well have been missed.", "r²SCAN+rVV10": 1.0, "RPBE": 0.74, "PBEsol": 1.01}, {"member": "Nb", "note": "In RPBE a structure is from another search. The surface reacts, and a lower structure may well have been missed.", "r²SCAN+rVV10": 0.09, "RPBE": -0.13, "PBEsol": 0.2}, {"member": "Ni", "r²SCAN+rVV10": 0.83, "RPBE": 0.63}, {"member": "Pd", "note": "Its own record lists doubts.", "r²SCAN+rVV10": 0.15, "RPBE": -0.02, "PBEsol": 0.16}, {"member": "Pt", "note": "Its own record lists doubts.", "r²SCAN+rVV10": 0.25, "RPBE": 0.09, "PBEsol": 0.31}, {"member": "Re", "note": "The surface reacts, and a lower structure may well have been missed.", "r²SCAN+rVV10": 1.65, "RPBE": 1.34, "PBEsol": 1.66}, {"member": "Rh", "note": "The surface reacts, and a lower structure may well have been missed.", "r²SCAN+rVV10": 0.19, "RPBE": 0.01, "PBEsol": 0.27}, {"member": "Ru", "note": "The surface reacts, and a lower structure may well have been missed.", "r²SCAN+rVV10": 1.17, "RPBE": 1.01, "PBEsol": 1.21}, {"member": "Ta", "note": "The surface reacts, and a lower structure may well have been missed.", "r²SCAN+rVV10": 0.24, "RPBE": 0.06, "PBEsol": 0.31}, {"member": "Ti", "note": "The surface reacts, and a lower structure may well have been missed.", "r²SCAN+rVV10": -0.99, "RPBE": -1.06, "PBEsol": -0.86}, {"member": "W", "note": "The surface reacts, and a lower structure may well have been missed.", "r²SCAN+rVV10": 1.28, "RPBE": 0.99, "PBEsol": 1.25}, {"member": "Zn", "r²SCAN+rVV10": 0.37, "RPBE": 0.27, "PBEsol": 0.34}], "agreement": {"margin": 0.04, "RPBE against r²SCAN+rVV10": {"on_each_member's_sign": {"agree": 16, "disagree": 1, "too_close_to_tell": 2}, "on_each_pair's_order": {"agree": 161, "disagree": 2, "too_close_to_tell": 8}, "mean_difference": -0.149, "mean_absolute_difference_as_percent_of_the_mean_size": 27.9, "mean_absolute_difference_in_changes_between_members_as_percent_of_their_mean_size": 18.0}, "PBEsol against r²SCAN+rVV10": {"on_each_member's_sign": {"agree": 17, "disagree": 0}, "on_each_pair's_order": {"agree": 123, "disagree": 0, "too_close_to_tell": 13}, "mean_difference": 0.0371, "mean_absolute_difference_as_percent_of_the_mean_size": 9.3, "mean_absolute_difference_in_changes_between_members_as_percent_of_their_mean_size": 9.2}}}, {"quantity": "heaped less flat, for the whole cluster (positive if flat is lower), in eV", "methods_and_checks": ["Slab DFT in our DFT code, on the lowest flat and heaped clusters that a search with learned potentials and DFT found. Each semilocal method relaxed those, and any hybrid's or VASP's values are single points. A positive binding is a gain. One that breaks or much stretches a bond of the slab counts as reacted, and is used only where no other was found, or where most clusters react. A cluster is heaped if an atom sits on top of others, or stands over 1.2 Å above one and clearly further from the slab, so an upright one counts. Any other is called flat, and can be tilted, puckered or even three-dimensional. Either may be a saddle. This method missed our own marks against measurements. In r²SCAN+rVV10, dimers' binding on metals had a median error of 47% (0.09 eV; always guessing the measured median gives 34%), too strong in 6 of 14, with the right sign in 10 of 11 changes over 0.1 eV. Lone atoms' binding, nearly all on metals, had a median error of 26% (0.53 eV; always guessing the measured median gives 15%), too strong in 21 of 26, with the right sign in 48 of 62 changes over 0.1 eV. Whether the flat cluster of six is the lower gave the observed wetting in 50 of 59 pairs, and wrongly said 'wets' in 9 and 'does not wet' in 0, while guessing that metals alone are wetted gets 50. No nitride, silica or passivated face was among these. The search can miss a form's lowest cluster, and the slab, its mesh or a sheet's cell can be too small. A search of twice the effort from another seed, on 25 random pairs whose surface mostly stays intact, ended over 0.1 eV lower for 8 of 129 structures and as much higher for 1 (by at most 1.2 eV, or 11% of that one's binding against free atoms). It found 6 forms that the first hadn't, and missed 3. With a denser mesh (and a metal one layer thicker) or a wider sheet, the binding per atom of 12 clusters of four against free atoms moved by at most 0.09 eV (2%). Heaped less flat moved by at most 0.11 eV (10% of its mean size), but for one case whose new search missed the lowest heap, by 2.0 eV."], "members": [{"member": "Au", "r²SCAN+rVV10": 1.51, "RPBE": 0.82, "PBEsol": 1.43}, {"member": "Pt", "note": "Its own record lists doubts.", "r²SCAN+rVV10": 3.2, "RPBE": 2.49, "PBEsol": 3.13}], "agreement": {"margin": 0.05, "all methods": {"on_each_member's_sign": {"agree": 2, "disagree": 0}, "on_each_pair's_order": {"agree": 1, "disagree": 0}}, "RPBE against r²SCAN+rVV10": {"on_each_member's_sign": {"agree": 2, "disagree": 0}, "on_each_pair's_order": {"agree": 1, "disagree": 0}, "mean_difference": -0.7, "mean_absolute_difference_as_percent_of_the_mean_size": 29.7, "mean_absolute_difference_in_changes_between_members_as_percent_of_their_mean_size": 1.2}, "PBEsol against r²SCAN+rVV10": {"on_each_member's_sign": {"agree": 2, "disagree": 0}, "on_each_pair's_order": {"agree": 1, "disagree": 0}, "mean_difference": -0.075, "mean_absolute_difference_as_percent_of_the_mean_size": 3.2, "mean_absolute_difference_in_changes_between_members_as_percent_of_their_mean_size": 0.6}}}]}